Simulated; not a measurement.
{"formula": "Ba5Ag3", "space_group": "I4/mcm", "property": "Bader charges", "method": {"name": "r²SCAN, with Bader's analysis of the density", "program": "our DFT code", "known_error": "In our tests on over 100 crystals, our DFT code's and VASP's mean charges of an element differed by 0.01 e in the median, and by about 0.3 e at most, in perchlorates, where our DFT code's match a calculation with all the electrons."}, "notes": ["Sites are numbered by element in the order of the structure's list, and are given only where an element's atoms differ by 0.05 e or more.", "A Bader charge is not an oxidation state: in a salt it's usually smaller, and in an alloy it also counts how the atoms share the space.", "Our own script averages the atoms' charges, and gives any maximum of the density on a bond between two like atoms of a non-metal or metalloid to those atoms.", "Electrons between the atoms, as in an electride, count as an atom's unless the density has a maximum there."], "caution": "The crystal's structure or ground state is in some doubt; see the notes after the results.", "values": {"mean_charges_e": {"Ba": 0.89, "Ag": -1.48}, "charges_of_unlike_sites_e": {"Ag1": -1.72, "Ag2": -1.37}, "mean_basin_volumes_Å3": {"Ba": 38.4, "Ag": 46.0}, "electrons_outside_the_atoms_per_formula_unit": 0.02}, "structure": {"cell": {"a": 8.849, "c": 16.897}, "sites": [["Ba", "4c", 0, 0, 0], ["Ba", "16l", 0.1717, 0.6717, 0.1424], ["Ag", "4a", 0, 0, 0.25], ["Ag", "8h", 0.3845, 0.8845, 0]], "relaxed_in": "r²SCAN", "starting_structure": "a guess, made by putting other elements into another crystal's structure, and relaxing or resizing it with learned potentials"}, "ground_state": {"method": "r²SCAN", "program": "our DFT code", "energy_above_hull_meV_per_atom": 18, "magnetic_order": "ferromagnetic", "kind_of_order_is_decided_in_this_method": false}, "notes_on_the_results": {"notes": ["The density has maxima away from the nuclei, whose 0.02 electrons per formula unit belong to no atom.", "The remaining notes are on the crystal's structure and ground state.", "The magnetic order is undecided, since a rougher run with opposed spins, which are slight within the atomic spheres, ended near or below parallel spins and wasn't followed up. DFT often gives a metal weak moments that the real one lacks, so this one's may not be real."]}, "run_times": {"this_property": ["Our DFT code, r²SCAN single point with Bader charges, 2 runs (16 atoms, 147 k-points, spin-polarised): 72 to 85 s each on 16 vCPUs (Intel Xeon)."]}}